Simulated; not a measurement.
{"formula": "Ba2PN3", "space_group": "P-1", "property": "Bader charges", "method": {"name": "r²SCAN, with Bader's analysis of the density", "program": "our DFT code", "known_error": "In our tests on over 100 crystals, our DFT code's and VASP's mean charges of an element differed by 0.01 e in the median, and by about 0.3 e at most, in perchlorates, where our DFT code's match a calculation with all the electrons."}, "notes": ["Sites are numbered by element in the order of the structure's list, and are given only where an element's atoms differ by 0.05 e or more.", "A Bader charge is not an oxidation state: in a salt it's usually smaller, and in an alloy it also counts how the atoms share the space.", "Our own script averages the atoms' charges, and gives any maximum of the density on a bond between two like atoms of a non-metal or metalloid to those atoms.", "The remaining notes are on the crystal's structure and ground state.", "The gap in r²SCAN is typically 20 to 30% too narrow, by our tests."], "structure": {"cell": {"a": 5.942, "b": 6.208, "c": 6.973, "alpha": 72.72, "beta": 66.41, "gamma": 62.31}, "sites": [["Ba", "2i", 0.0752, 0.1921, 0.1602], ["Ba", "2i", 0.3289, 0.5605, 0.3028], ["P", "2i", 0.3744, 0.0552, 0.6797], ["N", "2i", 0.1817, 0.3365, 0.7266], ["N", "2i", 0.3166, 0.9616, 0.4979], ["N", "2i", 0.3914, 0.8489, 0.887]], "relaxed_in": "r²SCAN", "starting_structure": "a guess, made by putting other elements into another crystal's structure, and relaxing or resizing it with learned potentials"}, "values": {"mean_charges_e": {"Ba": 1.45, "P": 3.37, "N": -2.09}, "charges_of_unlike_sites_e": {"N1": -2.08, "N2": -2.13, "N3": -2.07}, "mean_basin_volumes_Å3": {"Ba": 24.2, "P": 4.2, "N": 17.0}}, "ground_state": {"method": "r²SCAN", "program": "our DFT code", "energy_above_hull_meV_per_atom": 0, "magnetic_order": "none"}, "run_times": {"this_property": ["Our DFT code, r²SCAN single point with Bader charges (12 atoms, 210 k-points): 29 s on 16 vCPUs (Intel Xeon)."]}}